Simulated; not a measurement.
{"formula": "CaAg2F12", "space_group": "P-4m2", "property": "phonon spectrum", "method": {"name": "harmonic phonons by finite displacements in r²SCAN+rVV10", "program": "Our DFT code for the forces and phonopy 4.13 for the interpolation, with our own scripts for the force constants and sums", "known_error": "In our tests of r²SCAN, 11 of 136 crystals with a measured structure had an imaginary mode, and in 7 crystals whose lowest mode was at 20i to 73i cm⁻¹, VASP's lay within 9 cm⁻¹ of it."}, "notes": ["The force constants are from frozen waves at 6 distinct wavevectors, on a superlattice that is at least 11 Å across.", "The LO–TO splitting is from Born charges and ε∞ found by perturbation theory in our DFT code with r²SCAN.", "The optical frequencies at Γ are without the shift of the longitudinal modes.", "The zone's boundary is listed only where a wave doubles the cell.", "The dispersion's lines are in the reciprocal axes of the conventional cell, and run from Γ up to the wave that doubles the primitive cell. A point with * is interpolated, which is least sure for the lowest branches, and can make a real mode imaginary. At ζ = 0 the longitudinal modes have their shift for that direction.", "A negative frequency is an imaginary one.", "The remaining notes are on the crystal's structure and ground state.", "In our tests on oxides and fluorides of Cu or Ag that is beyond divalent, the gap in r²SCAN+rVV10 was typically 45 to 65% narrower than HSE06's, which may itself be too wide."], "caution": "Some of these results are doubtful; see the notes after them.", "structure": {"cell": {"a": 5.955, "c": 6.345}, "sites": [["Ag", "2g", 0, 0.5, 0.242], ["Ca", "1a", 0, 0, 0], ["F", "2g", 0, 0.5, 0.5366], ["F", "2g", 0, 0.5, 0.9432], ["F", "8l", 0.2092, 0.2594, 0.2301]], "relaxed_in": "r²SCAN+rVV10", "starting_structure": "a guess, made by putting other elements into another crystal's structure, and relaxing or resizing it with learned potentials"}, "values": {"has_imaginary_modes": true, "most_imaginary_frequency_cm-1": -37, "most_imaginary_at": "Γ", "highest_frequency_cm-1": 681, "optical_frequencies_at_gamma_cm-1": [-37, -37, 80, 80, 81, 81, 92, 103, 103, 152, 152, 173, 192, 192, 217, 217, 219, 240, 240, 241, 249, 249, 253, 264, 272, 272, 285, 305, 327, 327, 530, 530, 536, 537, 554, 557, 630, 630, 642, 642, 646, 652], "highest_longitudinal_frequency_at_gamma_cm-1": 681, "frequencies_at_zone_boundary_cm-1": {"M": [-33, 12, 38, 38, 42, 48, 75, 88, 88, 92, 99, 118, 159, 183, 183, 185, 201, 211, 214, 233, 234, 234, 246, 252, 253, 258, 258, 261, 278, 288, 288, 329, 339, 532, 532, 534, 534, 555, 555, 623, 632, 643, 649, 649, 658], "X": [-28, 33, 34, 51, 52, 66, 69, 86, 90, 91, 92, 96, 162, 170, 176, 192, 196, 216, 217, 231, 233, 241, 242, 245, 250, 257, 258, 269, 275, 290, 294, 326, 337, 531, 534, 535, 538, 554, 554, 624, 638, 639, 649, 649, 658], "R": [-25, 24, 30, 52, 66, 69, 72, 84, 92, 95, 97, 108, 159, 169, 171, 194, 197, 219, 225, 232, 235, 237, 238, 245, 249, 257, 259, 268, 271, 291, 294, 326, 336, 531, 533, 535, 538, 553, 553, 624, 627, 639, 639, 667, 673], "A": [-20, 38, 47, 49, 49, 61, 70, 74, 92, 92, 102, 108, 164, 177, 177, 191, 196, 213, 226, 231, 234, 234, 242, 247, 249, 257, 257, 262, 275, 289, 289, 328, 338, 532, 532, 534, 534, 554, 554, 625, 629, 646, 653, 662, 662], "Z": [-4, -4, 38, 38, 47, 62, 62, 82, 88, 92, 98, 98, 153, 153, 190, 195, 195, 218, 218, 221, 238, 238, 239, 249, 249, 257, 262, 270, 270, 295, 304, 326, 326, 530, 530, 537, 537, 552, 556, 630, 630, 642, 642, 670, 673]}, "dispersion_cm-1": {"(ζ, 0, 0)": {"ζ = 0": [-37, -20, 0, 0, 0, 80, 81, 81, 81, 92, 103, 103, 152, 173, 181, 192, 192, 217, 217, 219, 240, 241, 244, 249, 250, 253, 264, 272, 272, 285, 305, 327, 334, 530, 530, 536, 537, 554, 557, 630, 635, 642, 646, 652, 654], "ζ = 1/4*": [-33, -15, 32, 32, 41, 74, 75, 82, 83, 92, 100, 101, 157, 169, 180, 192, 194, 216, 218, 221, 240, 241, 242, 247, 249, 255, 261, 270, 274, 286, 300, 326, 336, 531, 532, 536, 537, 553, 555, 627, 636, 641, 647, 651, 656], "ζ = 1/2": [-28, 33, 34, 51, 52, 66, 69, 86, 90, 91, 92, 96, 162, 170, 176, 192, 196, 216, 217, 231, 233, 241, 242, 245, 250, 257, 258, 269, 275, 290, 294, 326, 337, 531, 534, 535, 538, 554, 554, 624, 638, 639, 649, 649, 658]}, "(ζ, ζ, 0)": {"ζ = 0": [-37, -20, 0, 0, 0, 80, 81, 81, 81, 92, 103, 103, 152, 173, 181, 192, 192, 217, 217, 219, 240, 241, 244, 249, 250, 253, 264, 272, 272, 285, 305, 327, 334, 530, 530, 536, 537, 554, 557, 630, 635, 642, 646, 652, 654], "ζ = 1/4*": [-26, 7, 24, 44, 51, 67, 69, 86, 86, 94, 96, 107, 160, 170, 181, 189, 197, 215, 217, 225, 238, 240, 242, 249, 250, 255, 259, 269, 275, 286, 296, 328, 336, 532, 532, 536, 536, 553, 555, 627, 634, 643, 647, 650, 655], "ζ = 1/2": [-33, 12, 38, 38, 42, 48, 75, 88, 88, 92, 99, 118, 159, 183, 183, 185, 201, 211, 214, 233, 234, 234, 246, 252, 253, 258, 258, 261, 278, 288, 288, 329, 339, 532, 532, 534, 534, 555, 555, 623, 632, 643, 649, 649, 658]}, "(0, 0, ζ)": {"ζ = 0": [-37, -37, 0, 0, 0, 80, 80, 81, 81, 92, 103, 103, 152, 152, 187, 192, 192, 217, 217, 219, 240, 240, 241, 249, 249, 253, 264, 272, 272, 287, 305, 327, 327, 530, 530, 536, 537, 554, 558, 630, 630, 642, 642, 646, 681], "ζ = 1/4*": [-33, -33, 28, 31, 31, 71, 71, 82, 87, 92, 101, 101, 153, 153, 189, 193, 193, 217, 217, 220, 239, 239, 240, 249, 249, 255, 264, 271, 271, 291, 305, 326, 326, 530, 530, 536, 537, 551, 557, 630, 630, 642, 642, 657, 678], "ζ = 1/2": [-4, -4, 38, 38, 47, 62, 62, 82, 88, 92, 98, 98, 153, 153, 190, 195, 195, 218, 218, 221, 238, 238, 239, 249, 249, 257, 262, 270, 270, 295, 304, 326, 326, 530, 530, 537, 537, 552, 556, 630, 630, 642, 642, 670, 673]}}, "density_of_states": {"bin_width_cm-1": 40, "percent_of_modes": [5, 9, 11, 1, 10, 11, 16, 4, 4, 0, 0, 0, 0, 13, 0, 5, 8], "percent_imaginary": 2.3}, "mean_frequency_cm-1": null, "zero_point_energy_meV_per_atom": null, "vibrational_entropy_J_per_K_mol_atoms": null, "isochoric_heat_capacity_J_per_K_mol_atoms": null}, "ground_state": {"method": "r²SCAN+rVV10", "program": "our DFT code", "energy_above_hull_meV_per_atom": 55, "magnetic_order": "none"}, "notes_on_the_results": {"notes": ["There are imaginary modes at 6 of the 6 wavevectors that were calculated. The lowest calculated mode is 37i cm⁻¹ at Γ. It has 81% of its kinetic energy on F and 14% on Ca. F moves furthest. So the crystal would distort at 0 K, unless zero-point motion prevents it. Heat can make such a structure stable, which harmonic phonons can't show.", "The sums over the modes don't count as values, since they need every mode to be real. With every imaginary mode, which is 2.3% of all, taken as a real one of the same size, the sums over the zone give a mean frequency of 288 cm⁻¹, a zero-point energy of 53.5 meV per atom, and at 298 K an entropy of 27.8 and a heat capacity of 20.5 J/(K·mol of atoms). The lowest gap in the spectrum runs from 118 to 152 cm⁻¹."]}, "run_times": {"this_property": ["Our DFT code, r²SCAN+rVV10 single point (15 atoms, 128 k-points): 23 s on 4 vCPUs (AMD EPYC).", "Our DFT code, r²SCAN+rVV10 single point, 61 runs: from 11 s (15 atoms, 128 k-points) to 44 s (30 atoms, 4×4×4 k-mesh) on 16 vCPUs, summing to 23 min.", "Our DFT code, r²SCAN DFPT permittivity and Born charges with their ground state (15 atoms, 96 k-points, further k-points of its own for the field's response): 36 s on 16 vCPUs (AMD EPYC).", "phonopy, phonon spectrum and thermal properties from given force constants (15 atoms): 3 s on 4 vCPUs (AMD EPYC).", "phonopy, phonon density of states from given force constants (15 atoms): 2 s on 4 vCPUs (AMD EPYC).", "phonopy, phonon dispersion from given force constants (15 atoms): 1 s on 4 vCPUs (AMD EPYC).", "Together these used 6.4 vCPU-hours."]}}